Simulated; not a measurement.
{"material": "P2₁/c Pb₂O₃(10-1) on Fm-3m Mg₂Sn(110)", "family": "junctions of semiconductors and insulators", "design": {"substrate": "Mg2Sn", "film": "Pb2O3", "fit": 1}, "method": "One abrupt interface between two stoichiometric slabs in vacuum, at 0 K, with the film strained to the substrate. Indices are on the axes of each space group's standard setting. Each crystal was relaxed beforehand in r²SCAN+rVV10 in VASP. The learned potential PET-MAD ranked its faces and endings, and with D3 chose the arrangement, and but for magnetic metals and some other magnets set the film's thinning and inner displacements and each slab's far face, which DFT holds as they are. r²SCAN+rVV10 in our DFT code (PAW, 480 eV, dipole correction) relaxed up to 6 Å on each side of the interface, and the same atoms of each slab alone, for up to three pairs of endings. The values are those of the pair with the highest work of separation less the cost of its two cuts, which is the potential's less what the bare slabs gain in DFT. Band edges are those of the unstrained bulk crystals in HSE06, plus any spin–orbit shift from r²SCAN in VASP, lined up by the atoms' potentials in each slab's middle, and followed to the interface along any field there.", "check_against_measurements": {"summary": "The valence offsets were compared with published measurements on 103 pairs, whatever face was measured, and the conduction offsets on 40, many of them derived from measured gaps. They were 0.91 and 0.93 eV off (root mean square). Half of the valence offsets were within 0.38 eV, but 19 missed by over 1 eV, and the worst by 3.9 eV. Sorted afterwards, those with a face that is said to be made neutral by a partly filled plane, or with a warning of a field, did no better than predicting no change, and those with a gap of over 6 eV were about 1.2 eV off. The work and the dipole are unchecked. About a fifth of the library was added after this comparison: most of its magnets, ordered alloys and semimetals, every crystal of over 24 atoms, and those with Pr, Nd or a noble gas.", "properties": {"valence offset": {"bar": "missed, with a mean error in a change of 0.92 eV, against a bar of 0.35 and 1.76 for predicting no change", "least_change_taken_as_resolved": "0.95 eV"}, "conduction offset": {"bar": "missed, with a mean error in a change of 0.70 eV, against a bar of 0.35 and 1.42 for predicting no change", "least_change_taken_as_resolved": "0.95 eV"}}}, "known_limit": "Our DFT code often warns that a k-mesh, which is shifted off Γ, lacks the crystal's symmetry. For 107 bulk crystals with that warning, the HSE06 gaps were within 0.1 eV of VASP's. Its effect on the slabs is untested.", "warnings": ["Nothing tests how far the two crystals would react in time, or whether this interface could be grown. Other faces, endings or oxygen contents can give very different values."], "caution": "Some of these results are doubtful; see the notes after them.", "substrate": {"formula": "Mg2Sn", "space_group": "Fm-3m", "lattice_lengths_A": [6.737, 6.737, 6.737], "face": "(110)", "cells_in_the_ending": 1, "outer_planes_before_relaxing": "Mg₂Sn, Mg₂Sn at 2.4 Å", "on_the_relaxed_bare_face": "each element's outermost atom lies at a depth of 0.0 Å for Sn and 0.3 Å for Mg", "hse06_gap_eV": 0.04, "r2scan_rvv10_gap_without_spin_orbit_coupling_eV": 0.2, "spin_orbit_coupling_included": true, "bare_ionisation_energy_eV": 3.89, "bare_electron_affinity_eV": 3.85}, "film": {"formula": "Pb2O3", "space_group": "P2_1/c", "lattice_lengths_A": [7.562, 5.659, 7.824], "face": "(10-1)", "cells_in_the_ending": 1, "outer_planes_before_relaxing": "O, O₂ at 0.5 Å, Pb₂ at 1.1 Å, Pb₂ at 1.5 Å", "on_the_relaxed_bare_face": "each element's outermost atom lies at a depth of 0.0 Å for O and 0.9 Å for Pb", "note": "The lattice lengths are the unstrained crystal's, and the bare levels the strained film's.", "hse06_gap_eV": 1.99, "r2scan_rvv10_gap_without_spin_orbit_coupling_eV": 1.41, "spin_orbit_coupling_included": true, "bare_ionisation_energy_eV": 6.54, "bare_electron_affinity_eV": 4.55}, "fit": "2 cells of Pb₂O₃(10-1) on 3 of Mg₂Sn(110), with [101] along [1-1-2], in 96.3 Å² and 230 atoms; the film is strained by +3.1% and −2.8% in the plane and +0.3% along its normal", "values": {"valence_offset_eV": -1.99, "conduction_offset_eV": -0.04, "work_of_separation_J_per_m2": 2.97, "shortest_distance_across_A": 1.89, "interface_dipole_eV": 0.66, "alignment": "between types I and II, as the two conduction edges are nearly level"}, "standard_errors": {"valence_offset_eV": 0.2, "conduction_offset_eV": 0.2, "interface_dipole_eV": 0.2}, "definitions": {"valence_offset_eV": "The film's valence edge less the substrate's.", "conduction_offset_eV": "The film's conduction edge less the substrate's.", "work_of_separation_J_per_m2": "The energy to part the interface into two relaxed slabs, with the film still strained.", "shortest_distance_across_A": "The shortest distance between an atom of the substrate and one of the film.", "interface_dipole_eV": "How far joining raises the film's levels against the substrate's, from where a common vacuum level puts them.", "standard_errors": "Rough allowances for tied endings, a field in a slab, charge in r²SCAN's bands or a semimetal's gap on the k-mesh. They aren't statistical, and leave out the method's own error."}, "search": ["the learned potential PET-MAD, with D3's dispersion, relaxed 32 placings, and has a work of separation of 3.21 J/m² for this one", "Mg₂Sn ends, before relaxing and in one cell of its face, in Mg₂Sn, Mg₂Sn at 2.4 Å", "Pb₂O₃ ends, before relaxing and in one cell of its face, in O, O₂ at 0.5 Å, Pb₂ at 1.1 Å, Pb₂ at 1.5 Å"], "other_endings": [], "bonding": "shortest distance across 1.89 Å (O–Mg, the film's atom first); contacts within 1.17 times their covalent radii and 0.7 Å of both atoms' shortest: O–Mg 12.5 per nm² at 1.89–1.99 Å, O–Sn 4.2 per nm² at 2.09–2.31 Å", "structure": {"cell_A": [[4.764, 6.737, 0.0], [-9.528, 6.737, 0.0], [0.0, 0.0, 60.48]], "symbols": "Mg Mg Sn Mg Mg Sn Mg Mg Sn Mg Mg Sn Mg Mg Sn Mg Mg Sn Mg Mg Sn Mg Mg Sn Mg Mg Sn Mg Mg Sn Mg Mg Sn Mg Mg Sn Mg Mg Sn Mg Mg Sn Mg Mg Sn Mg Mg Sn Mg Mg Sn Mg Mg Sn Mg Mg Sn Mg Mg Sn Mg Mg Sn Mg Mg Sn Mg Mg Sn Mg Mg Sn Mg Mg Sn Mg Mg Sn Mg Mg Sn Mg Mg Sn Mg Mg Sn Mg Mg Sn O O O Pb Pb Pb Pb O O O O O O Pb Pb Pb Pb O O O O O O Pb Pb Pb Pb O O O O O O Pb Pb Pb Pb O O O O O O Pb Pb Pb Pb O O O O O O Pb Pb Pb Pb O O O O O O Pb Pb Pb Pb O O O O O O Pb Pb Pb Pb O O O O O O Pb Pb Pb Pb O O O O O O Pb Pb Pb Pb O O O O O O Pb Pb Pb Pb O O O O O O Pb Pb Pb Pb O O O O O O Pb Pb Pb Pb O O O O O O Pb Pb Pb Pb O O O", "substrate_atoms": 90, "positions_from_the_learned_potential_A": [[-4.76, 11.65, 7.95], [-4.76, 8.56, 7.95], [-2.38, 10.11, 7.66], [-2.38, 8.47, 10.13], [-2.38, 11.74, 10.13], [-4.77, 6.74, 10.16], [-4.76, 11.79, 12.55], [-4.76, 8.42, 12.55], [-2.38, 10.11, 12.55], [-2.38, 8.42, 14.93], [-7.15, 5.05, 14.93], [-4.76, 6.74, 14.93], [-4.76, 11.79, 17.32], [-4.76, 8.42, 17.32], [-2.38, 10.11, 17.32], [-2.38, 8.42, 19.7], [-7.15, 5.05, 19.7], [-4.76, 6.74, 19.7], [-4.76, 11.79, 22.08], [-4.76, 8.42, 22.08], [-2.38, 10.11, 22.08], [-2.38, 8.42, 24.46], [-2.38, 11.79, 24.46], [-4.76, 6.74, 24.46], [-4.75, 11.52, 26.62], [-4.72, 8.37, 26.95], [-2.35, 10.13, 26.83], [-2.31, 8.71, 29.44], [-6.92, 5.02, 29.62], [-4.65, 6.8, 29.38], [0.0, 4.91, 7.95], [0.0, 1.83, 7.95], [-7.14, 10.11, 7.66], [-7.15, 8.47, 10.13], [2.38, 5.0, 10.13], [4.76, 6.74, 10.16], [0.0, 5.05, 12.55], [-0.0, 1.68, 12.55], [2.38, 3.37, 12.55], [-7.15, 8.42, 14.93], [2.38, 5.05, 14.93], [-0.0, 0.0, 14.93], [-0.0, 5.05, 17.32], [-0.0, 1.68, 17.32], [2.38, 3.37, 17.32], [-7.15, 8.42, 19.7], [2.38, 5.05, 19.7], [-0.0, 0.0, 19.7], [0.0, 5.05, 22.08], [-0.0, 1.68, 22.08], [2.38, 3.37, 22.08], [-7.15, 8.42, 24.46], [2.38, 5.05, 24.46], [-0.0, 0.0, 24.46], [-0.04, 5.06, 26.89], [-0.02, 1.95, 26.63], [2.38, 3.37, 26.86], [-7.02, 8.55, 29.48], [2.2, 4.92, 29.56], [-4.77, 13.46, 28.63], [-4.76, 4.91, 7.95], [0.0, 8.56, 7.95], [-2.38, 3.37, 7.66], [-2.38, 1.73, 10.13], [-2.38, 5.0, 10.13], [-0.0, 6.74, 10.16], [-4.76, 5.05, 12.55], [-0.0, 8.42, 12.55], [-2.38, 3.37, 12.55], [-2.38, 1.68, 14.93], [-2.38, 5.05, 14.93], [0.0, 6.74, 14.93], [-4.76, 5.05, 17.32], [-0.0, 8.42, 17.32], [-2.38, 3.37, 17.32], [-2.38, 1.68, 19.7], [-2.38, 5.05, 19.7], [0.0, 6.74, 19.7], [-4.76, 5.05, 22.08], [-0.0, 8.42, 22.08], [-2.38, 3.37, 22.08], [-2.38, 1.68, 24.46], [-2.38, 5.05, 24.46], [-0.0, 6.74, 24.46], [-4.76, 5.11, 26.97], [-0.02, 8.45, 26.86], [-2.43, 3.37, 26.84], [2.16, 8.46, 29.58], [-2.45, 4.79, 29.5], [-0.14, 6.73, 29.19], [-1.43, 5.41, 52.82], [-4.74, 5.7, 52.64], [-3.22, 2.53, 52.29], [-0.42, 10.13, 51.92], [-2.96, 6.53, 51.85], [-1.51, 3.56, 51.71], [0.59, 6.67, 51.78], [-1.36, 7.81, 51.25], [0.39, 4.49, 50.85], [-2.76, 5.05, 50.33], [-1.34, 2.32, 49.89], [0.05, 9.69, 49.6], [1.34, 6.81, 49.46], [-1.94, 8.49, 48.89], [-4.35, 4.94, 48.8], [1.75, 8.62, 48.49], [-0.75, 5.05, 48.42], [-3.92, 6.79, 47.92], [-2.73, 3.88, 47.72], [-5.96, 4.53, 47.33], [0.33, 8.38, 46.75], [-2.73, 8.92, 46.35], [-1.07, 5.74, 46.09], [-3.17, 6.65, 45.67], [-0.91, 9.87, 45.64], [0.55, 6.77, 45.23], [-1.95, 3.27, 45.21], [-4.05, 4.17, 44.78], [2.37, 7.72, 44.52], [-0.7, 8.27, 44.11], [0.83, 5.38, 43.53], [-2.39, 6.03, 43.15], [-1.19, 3.15, 42.87], [-4.4, 4.85, 42.44], [-2.12, 8.06, 42.42], [-0.76, 5.03, 42.01], [1.52, 8.24, 41.99], [-1.68, 9.95, 41.57], [-0.49, 7.06, 41.29], [-3.71, 7.71, 40.91], [-2.18, 4.82, 40.32], [-5.24, 5.37, 39.92], [1.18, 8.92, 39.66], [-0.92, 9.83, 39.24], [-3.42, 6.32, 39.21], [-1.97, 3.22, 38.8], [0.3, 6.45, 38.78], [-1.8, 7.35, 38.35], [-0.14, 4.17, 38.09], [-3.21, 4.71, 37.68], [-1.69, 1.82, 37.1], [-0.14, 9.22, 36.72], [1.07, 6.21, 36.41], [-2.04, 7.96, 36.07], [-4.61, 4.53, 36.0], [1.5, 8.17, 35.61], [-0.84, 4.71, 35.83], [-4.16, 6.45, 35.14], [-3.09, 3.48, 34.72], [-1.42, 11.11, 34.37], [0.1, 7.8, 34.02], [-2.74, 8.42, 33.07], [-1.35, 5.24, 33.08], [-3.36, 6.31, 32.93], [-0.85, 9.58, 32.7], [0.47, 6.32, 32.43], [-1.77, 3.05, 32.78], [-2.51, 3.28, 30.65], [3.04, 6.7, 29.76], [-2.33, 6.75, 29.76], [-6.2, 8.78, 52.82], [0.02, 2.33, 52.64], [-7.99, 5.9, 52.29], [4.34, 6.76, 51.92], [1.8, 3.16, 51.85], [-6.28, 6.93, 51.71], [-4.18, 10.04, 51.78], [-6.13, 11.18, 51.25], [-4.37, 7.86, 50.85], [-7.52, 8.42, 50.33], [-6.1, 5.69, 49.89], [-4.71, 13.06, 49.6], [-3.42, 10.18, 49.46], [2.82, 5.12, 48.89], [0.41, 1.57, 48.8], [-3.02, 11.99, 48.49], [-5.51, 8.42, 48.42], [0.84, 3.43, 47.92], [-7.5, 7.25, 47.72], [-1.19, 1.16, 47.33], [-4.43, 11.74, 46.75], [2.03, 5.55, 46.35], [-5.84, 9.11, 46.09], [1.6, 3.28, 45.67], [3.86, 6.51, 45.64], [-4.21, 10.14, 45.23], [-6.72, 6.64, 45.21], [-8.81, 7.54, 44.78], [-2.39, 11.09, 44.52], [-5.46, 11.64, 44.11], [-3.94, 8.74, 43.53], [-7.15, 9.4, 43.15], [-5.95, 6.52, 42.87], [0.37, 1.48, 42.44], [2.65, 4.7, 42.42], [-5.53, 8.4, 42.01], [-3.24, 11.61, 41.99], [3.08, 6.58, 41.57], [-5.25, 10.43, 41.29], [1.05, 4.34, 40.91], [-6.95, 8.19, 40.32], [-0.48, 2.0, 39.92], [-3.59, 12.29, 39.66], [3.85, 6.46, 39.24], [1.34, 2.95, 39.21], [-6.73, 6.59, 38.8], [-4.47, 9.82, 38.78], [-6.56, 10.72, 38.35], [-4.91, 7.54, 38.09], [-7.97, 8.08, 37.68], [-6.45, 5.19, 37.1], [-4.9, 12.58, 36.72], [-3.66, 9.59, 36.37], [2.68, 4.63, 36.05], [0.15, 1.16, 36.03], [-3.27, 11.53, 35.63], [-5.62, 8.14, 35.73], [0.53, 3.05, 35.16], [-7.8, 6.84, 34.8], [3.31, 7.41, 34.57], [-4.42, 11.22, 33.81], [2.11, 4.93, 33.28], [-6.0, 8.39, 33.2], [1.6, 2.84, 32.71], [3.93, 6.14, 32.84], [-4.36, 9.67, 32.08], [-6.79, 6.3, 32.87], [-7.82, 6.77, 29.77], [-2.24, 10.18, 30.65], [2.32, 3.34, 30.59]], "relaxed_positions_A": [[-4.76, 11.65, 7.95], [-4.76, 8.56, 7.95], [-2.38, 10.11, 7.66], [-2.38, 8.47, 10.13], [-2.38, 11.74, 10.13], [-4.77, 6.74, 10.16], [-4.76, 11.79, 12.55], [-4.76, 8.42, 12.55], [-2.38, 10.11, 12.55], [-2.38, 8.42, 14.93], [-7.15, 5.05, 14.93], [-4.76, 6.74, 14.93], [-4.76, 11.79, 17.32], [-4.76, 8.42, 17.32], [-2.38, 10.11, 17.32], [-2.38, 8.42, 19.7], [-7.15, 5.05, 19.7], [-4.76, 6.74, 19.7], [-4.76, 11.79, 22.08], [-4.76, 8.42, 22.08], [-2.38, 10.11, 22.08], [-2.38, 8.42, 24.46], [-2.38, 11.79, 24.46], [-4.76, 6.74, 24.46], [-4.76, 11.56, 26.69], [-4.73, 8.39, 26.92], [-2.34, 10.12, 26.9], [-2.27, 8.71, 29.48], [-6.92, 5.01, 29.62], [-4.62, 6.82, 29.35], [0.0, 4.91, 7.95], [0.0, 1.83, 7.95], [-7.14, 10.11, 7.66], [-7.15, 8.47, 10.13], [2.38, 5.0, 10.13], [4.76, 6.74, 10.16], [0.0, 5.05, 12.55], [0.0, 1.68, 12.55], [2.38, 3.37, 12.55], [-7.15, 8.42, 14.93], [2.38, 5.05, 14.93], [0.0, 0.0, 14.93], [0.0, 5.05, 17.32], [0.0, 1.68, 17.32], [2.38, 3.37, 17.32], [-7.15, 8.42, 19.7], [2.38, 5.05, 19.7], [0.0, 0.0, 19.7], [0.0, 5.05, 22.08], [0.0, 1.68, 22.08], [2.38, 3.37, 22.08], [-7.15, 8.42, 24.46], [2.38, 5.05, 24.46], [0.0, 0.0, 24.46], [-0.04, 5.04, 26.82], [-0.03, 1.89, 26.71], [2.38, 3.36, 26.89], [-7.07, 8.54, 29.49], [2.21, 4.9, 29.57], [-4.8, 13.45, 28.77], [-4.76, 4.91, 7.95], [0.0, 8.56, 7.95], [-2.38, 3.37, 7.66], [-2.38, 1.73, 10.13], [-2.38, 5.0, 10.13], [-0.0, 6.74, 10.16], [-4.76, 5.05, 12.55], [0.0, 8.42, 12.55], [-2.38, 3.37, 12.55], [-2.38, 1.68, 14.93], [-2.38, 5.05, 14.93], [0.0, 6.74, 14.93], [-4.76, 5.05, 17.32], [0.0, 8.42, 17.32], [-2.38, 3.37, 17.32], [-2.38, 1.68, 19.7], [-2.38, 5.05, 19.7], [0.0, 6.74, 19.7], [-4.76, 5.05, 22.08], [0.0, 8.42, 22.08], [-2.38, 3.37, 22.08], [-2.38, 1.68, 24.46], [-2.38, 5.05, 24.46], [0.0, 6.74, 24.46], [-4.76, 5.12, 26.94], [-0.03, 8.42, 26.83], [-2.44, 3.38, 26.92], [2.11, 8.46, 29.62], [-2.45, 4.77, 29.55], [-0.16, 6.67, 29.12], [-1.42, 5.43, 52.82], [-4.73, 5.71, 52.64], [-3.21, 2.54, 52.29], [-0.41, 10.14, 51.93], [-2.94, 6.54, 51.85], [-1.49, 3.58, 51.71], [0.6, 6.69, 51.79], [-1.35, 7.83, 51.25], [0.41, 4.5, 50.85], [-2.74, 5.06, 50.33], [-1.32, 2.34, 49.89], [0.07, 9.71, 49.6], [1.36, 6.82, 49.46], [-1.93, 8.5, 48.89], [-4.33, 4.95, 48.8], [1.76, 8.64, 48.49], [-0.73, 5.07, 48.42], [-3.91, 6.81, 47.92], [-2.72, 3.89, 47.73], [-5.94, 4.55, 47.34], [0.35, 8.39, 46.75], [-2.71, 8.94, 46.35], [-1.06, 5.76, 46.09], [-3.15, 6.66, 45.67], [-0.89, 9.89, 45.64], [0.57, 6.79, 45.23], [-1.94, 3.28, 45.21], [-4.03, 4.18, 44.78], [2.39, 7.74, 44.52], [-0.68, 8.28, 44.12], [0.85, 5.39, 43.53], [-2.37, 6.05, 43.15], [-1.17, 3.16, 42.87], [-4.38, 4.87, 42.44], [-2.1, 8.08, 42.43], [-0.74, 5.04, 42.02], [1.54, 8.26, 41.99], [-1.67, 9.96, 41.57], [-0.47, 7.07, 41.3], [-3.69, 7.73, 40.91], [-2.17, 4.83, 40.33], [-5.23, 5.38, 39.92], [1.19, 8.94, 39.66], [-0.9, 9.84, 39.24], [-3.4, 6.33, 39.21], [-1.95, 3.23, 38.8], [0.31, 6.46, 38.78], [-1.78, 7.36, 38.35], [-0.12, 4.18, 38.09], [-3.19, 4.72, 37.69], [-1.67, 1.83, 37.1], [-0.12, 9.23, 36.72], [1.1, 6.22, 36.47], [-2.02, 7.99, 36.05], [-4.59, 4.56, 35.97], [1.5, 8.18, 35.63], [-0.85, 4.75, 35.79], [-4.18, 6.49, 35.03], [-3.04, 3.46, 34.71], [-1.43, 11.09, 34.36], [0.0, 7.78, 34.16], [-2.73, 8.42, 33.02], [-1.29, 5.23, 33.09], [-3.32, 6.31, 32.87], [-0.82, 9.57, 32.7], [0.51, 6.37, 32.48], [-1.71, 3.04, 32.79], [-2.57, 3.28, 30.72], [2.96, 6.7, 29.88], [-2.35, 6.74, 29.77], [-6.18, 8.8, 52.82], [0.04, 2.34, 52.64], [-7.97, 5.91, 52.29], [4.36, 6.77, 51.93], [1.82, 3.18, 51.85], [-6.26, 6.94, 51.71], [-4.16, 10.05, 51.79], [-6.11, 11.19, 51.25], [-4.35, 7.87, 50.85], [-7.51, 8.43, 50.33], [-6.08, 5.7, 49.89], [-4.69, 13.07, 49.6], [-3.4, 10.19, 49.46], [2.84, 5.13, 48.89], [0.43, 1.58, 48.8], [-3.0, 12.01, 48.49], [-5.5, 8.43, 48.42], [0.86, 3.44, 47.92], [-7.48, 7.26, 47.73], [-1.18, 1.18, 47.34], [-4.41, 11.76, 46.75], [2.05, 5.57, 46.35], [-5.82, 9.12, 46.09], [1.61, 3.29, 45.67], [3.88, 6.52, 45.64], [-4.2, 10.16, 45.23], [-6.7, 6.65, 45.21], [-8.79, 7.55, 44.78], [-2.37, 11.11, 44.52], [-5.44, 11.65, 44.12], [-3.92, 8.76, 43.53], [-7.13, 9.42, 43.15], [-5.94, 6.53, 42.87], [0.38, 1.5, 42.44], [2.66, 4.71, 42.43], [-5.51, 8.41, 42.02], [-3.22, 11.62, 41.99], [3.1, 6.59, 41.57], [-5.23, 10.44, 41.3], [1.07, 4.36, 40.91], [-6.93, 8.2, 40.33], [-0.46, 2.01, 39.92], [-3.57, 12.31, 39.66], [3.86, 6.47, 39.24], [1.36, 2.96, 39.21], [-6.71, 6.6, 38.8], [-4.45, 9.83, 38.78], [-6.54, 10.73, 38.35], [-4.89, 7.55, 38.09], [-7.96, 8.09, 37.69], [-6.43, 5.2, 37.1], [-4.89, 12.6, 36.72], [-3.65, 9.61, 36.42], [2.7, 4.66, 36.03], [0.16, 1.18, 36.01], [-3.26, 11.54, 35.63], [-5.6, 8.18, 35.66], [0.5, 3.09, 35.16], [-7.79, 6.85, 34.78], [3.3, 7.35, 34.59], [-4.43, 11.2, 33.85], [2.12, 4.92, 33.26], [-5.97, 8.39, 33.2], [1.63, 2.83, 32.71], [3.95, 6.11, 32.84], [-4.35, 9.69, 32.05], [-6.76, 6.29, 32.84], [-7.8, 6.76, 29.91], [-2.22, 10.18, 30.68], [2.36, 3.33, 30.62]], "largest_force_eV_per_A": 0.06}, "notes_on_the_results": {"warnings": ["r²SCAN all but closes Mg₂Sn's gap, so its edges are less sure.", "In r²SCAN's narrower gaps the two crystals' bands overlap, so charge that passes between them may make the offsets too small.", "The joined cell has rearranged, moving an atom of O in Pb₂O₃ by 2.4 Å, and another search could end elsewhere.", "The crystals have begun to react or mix, and the values include that. These atoms have lost at least half of their shortest bonds to their own crystal, and are bonded to the other: 5 O of Pb₂O₃ (from Pb to Mg)."]}, "run_times": ["structure search with the learned potential PET-MAD and D3 (230 atoms): 754 s on 16 vCPUs (AMD EPYC).", "r²SCAN+rVV10 potentials and edges of a bulk crystal in our DFT code, 2 runs (3 to 20 atoms): 4 to 25 s each on 16 vCPUs (AMD EPYC, Intel Xeon).", "HSE06 band edges of a bulk crystal in our DFT code (3 atoms): 6 s on 16 vCPUs (AMD EPYC).", "HSE06 band edges of a bulk crystal in our DFT code (20 atoms): 13 s on 60 vCPUs (AMD EPYC).", "r²SCAN+rVV10 relaxation of a slab in our DFT code, 3 runs (90 to 230 atoms): 51 to 1,190 s each on 16 vCPUs (AMD EPYC, Intel Xeon).", "r²SCAN+rVV10 single point of a slab in our DFT code, 3 runs (90 to 230 atoms): 58 to 529 s each on 16 vCPUs (AMD EPYC, Intel Xeon)."]}